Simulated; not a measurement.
{"material": "Pnma Na₂S₅(110) on Fd-3m ZnGa₂O₄(110)", "family": "junctions of semiconductors and insulators", "design": {"substrate": "ZnGa2O4", "film": "Na2S5", "fit": 1}, "method": "One abrupt interface between two stoichiometric slabs in vacuum, at 0 K, with the film strained to the substrate. Indices are on the axes of each space group's standard setting. Each crystal was relaxed beforehand in r²SCAN+rVV10 in VASP. The learned potential PET-MAD ranked its faces and endings, and with D3 chose the arrangement, and but for magnetic metals and some other magnets set the film's thinning and inner displacements and each slab's far face, which DFT holds as they are. r²SCAN+rVV10 in our DFT code (PAW, 480 eV, dipole correction) relaxed up to 6 Å on each side of the interface, and the same atoms of each slab alone, for up to three pairs of endings. The values are those of the pair with the highest work of separation less the cost of its two cuts, which is the potential's less what the bare slabs gain in DFT. Band edges are those of the unstrained bulk crystals in HSE06, plus any spin–orbit shift from r²SCAN in VASP, lined up by the atoms' potentials in each slab's middle, and followed to the interface along any field there.", "check_against_measurements": {"summary": "The valence offsets were compared with published measurements on 103 pairs, whatever face was measured, and the conduction offsets on 40, many of them derived from measured gaps. They were 0.91 and 0.93 eV off (root mean square). Half of the valence offsets were within 0.38 eV, but 19 missed by over 1 eV, and the worst by 3.9 eV. Sorted afterwards, those with a face that is said to be made neutral by a partly filled plane, or with a warning of a field, did no better than predicting no change, and those with a gap of over 6 eV were about 1.2 eV off. The work and the dipole are unchecked. About a fifth of the library was added after this comparison: most of its magnets, ordered alloys and semimetals, every crystal of over 24 atoms, and those with Pr, Nd or a noble gas.", "properties": {"valence offset": {"bar": "missed, with a mean error in a change of 0.92 eV, against a bar of 0.35 and 1.76 for predicting no change", "least_change_taken_as_resolved": "0.95 eV"}, "conduction offset": {"bar": "missed, with a mean error in a change of 0.70 eV, against a bar of 0.35 and 1.42 for predicting no change", "least_change_taken_as_resolved": "0.95 eV"}}}, "known_limit": "Our DFT code often warns that a k-mesh, which is shifted off Γ, lacks the crystal's symmetry. For 107 bulk crystals with that warning, the HSE06 gaps were within 0.1 eV of VASP's. Its effect on the slabs is untested.", "warnings": ["Only those faces of Na₂S₅ that have small cells were tried, so it may have one of lower energy.", "Nothing tests how far the two crystals would react in time, or whether this interface could be grown. Other faces, endings or oxygen contents can give very different values."], "caution": "Some of these results are doubtful; see the notes after them.", "substrate": {"formula": "ZnGa2O4", "space_group": "Fd-3m", "lattice_lengths_A": [8.322, 8.322, 8.322], "face": "(110)", "cells_in_the_ending": 1, "outer_planes_before_relaxing": "GaO₂, Zn₂Ga₂O₄ at 1.6 Å, Ga₂O₄ at 3.1 Å (the cut goes through a plane of Ga₂O₄, and leaves it partly filled, with GaO₂)", "on_the_relaxed_bare_face": "each element's outermost atom lies at a depth of 0.0 Å for O, 0.4 Å for Ga and 1.4 Å for Zn", "hse06_gap_eV": 4.42, "r2scan_rvv10_gap_without_spin_orbit_coupling_eV": 3.2, "spin_orbit_coupling_included": true, "bare_ionisation_energy_eV": 8.62, "bare_electron_affinity_eV": 4.2}, "film": {"formula": "Na2S5", "space_group": "Pnma", "lattice_lengths_A": [7.573, 14.385, 5.74], "face": "(110)", "cells_in_the_ending": 1, "outer_planes_before_relaxing": "NaS, S at 0.9 Å, S₃ at 1.5 Å, Na₂ at 2.2 Å (the cut goes through a plane of NaS₂, and leaves it partly filled, with NaS)", "on_the_relaxed_bare_face": "each element's outermost atom lies at a depth of 0.0 Å for S and 0.3 Å for Na", "note": "The lattice lengths are the unstrained crystal's, and the bare levels the strained film's.", "hse06_gap_eV": 2.78, "r2scan_rvv10_gap_without_spin_orbit_coupling_eV": 1.96, "spin_orbit_coupling_included": false, "bare_ionisation_energy_eV": 5.17, "bare_electron_affinity_eV": 2.39}, "fit": "1 cell of Na₂S₅(110) on 2 of ZnGa₂O₄(110), with [001] along [1-10], in 98.0 Å² and 280 atoms; the film is strained by +2.5% and +2.4% in the plane and −1.8% along its normal", "values": {"valence_offset_eV": 2.45, "conduction_offset_eV": 0.81, "work_of_separation_J_per_m2": 0.76, "shortest_distance_across_A": 2.24, "interface_dipole_eV": -1.0, "alignment": "staggered (type II), with the lower conduction edge in ZnGa₂O₄ and the higher valence edge in Na₂S₅"}, "standard_errors": {}, "definitions": {"valence_offset_eV": "The film's valence edge less the substrate's.", "conduction_offset_eV": "The film's conduction edge less the substrate's.", "work_of_separation_J_per_m2": "The energy to part the interface into two relaxed slabs, with the film still strained.", "shortest_distance_across_A": "The shortest distance between an atom of the substrate and one of the film.", "interface_dipole_eV": "How far joining raises the film's levels against the substrate's, from where a common vacuum level puts them."}, "search": ["the learned potential PET-MAD, with D3's dispersion, relaxed 32 placings, and has a work of separation of 0.81 J/m² for this one", "ZnGa₂O₄ ends, before relaxing and in one cell of its face, in GaO₂, Zn₂Ga₂O₄ at 1.6 Å, Ga₂O₄ at 3.1 Å (the cut goes through a plane of Ga₂O₄, and leaves it partly filled, with GaO₂)", "Na₂S₅ ends, before relaxing and in one cell of its face, in NaS, S at 0.9 Å, S₃ at 1.5 Å, Na₂ at 2.2 Å (the cut goes through a plane of NaS₂, and leaves it partly filled, with NaS)"], "other_endings": [], "bonding": "shortest distance across 2.24 Å (Na–O, the film's atom first); contacts within 1.17 times their covalent radii and 0.7 Å of both atoms' shortest: Na–O 6.1 per nm² at 2.24–2.62 Å, S–Ga 1.0 per nm² at 2.38 Å, Na–Zn 1.0 per nm² at 2.62 Å", "structure": {"cell_A": [[5.885, 0.0, 0.0], [0.0, 16.645, 0.0], [0.0, 0.0, 56.0]], "symbols": "O Ga O Zn Zn Ga Ga O O O O O O Ga Ga O O Zn Zn Ga Ga O O O O O O Ga Ga O O Zn Zn Ga Ga O O O O O O Ga Ga O O Zn Zn Ga Ga O O O O O O Ga Ga O O Zn Zn Ga Ga O O O O O O Ga Ga O O Zn Zn Ga Ga O O O O O O Ga Ga O O Zn Zn Ga Ga O O O O O Ga O O Ga O Zn Zn Ga Ga O O O O O O Ga Ga O O Zn Zn Ga Ga O O O O O O Ga Ga O O Zn Zn Ga Ga O O O O O O Ga Ga O O Zn Zn Ga Ga O O O O O O Ga Ga O O Zn Zn Ga Ga O O O O O O Ga Ga O O Zn Zn Ga Ga O O O O O O Ga Ga O O Zn Zn Ga Ga O O O O O Ga O S Na S S S S Na Na S S S S S Na Na S S S S S Na Na S S S S S Na Na S S S S S Na Na S S S S S Na Na S S S S S Na Na S S S S S Na Na S S S S S Na Na S S S S S Na Na S S S S S Na Na S S S S Na S", "substrate_atoms": 196, "positions_from_the_learned_potential_A": [[2.95, 4.87, 7.15], [2.95, 3.18, 7.57], [2.94, 1.29, 7.53], [2.94, 6.18, 8.54], [5.88, 3.94, 9.16], [1.6, 0.92, 8.93], [4.28, 0.91, 8.93], [4.34, 2.92, 8.9], [4.46, 7.41, 8.85], [1.55, 2.93, 8.9], [1.43, 7.41, 8.85], [2.94, 1.16, 10.3], [0.0, 0.96, 10.04], [0.0, 7.22, 10.11], [2.94, 3.12, 10.38], [2.94, 5.07, 10.41], [0.0, 5.3, 10.43], [5.88, 2.03, 11.75], [2.94, 16.55, 11.82], [4.4, 5.24, 11.77], [1.49, 5.24, 11.77], [1.31, 7.18, 11.75], [1.58, 3.22, 11.78], [4.57, 7.18, 11.75], [4.31, 3.22, 11.78], [0.0, 5.3, 13.09], [2.94, 5.11, 13.09], [2.94, 3.12, 13.23], [0.0, 7.28, 13.23], [0.0, 0.95, 13.36], [2.94, 1.14, 13.36], [2.94, 6.24, 14.7], [0.0, 4.16, 14.7], [1.47, 1.04, 14.7], [4.41, 1.04, 14.7], [4.28, 3.03, 14.7], [4.55, 7.38, 14.7], [1.61, 3.03, 14.7], [1.34, 7.38, 14.7], [2.94, 1.14, 16.04], [0.0, 0.95, 16.04], [0.0, 7.28, 16.17], [2.94, 3.12, 16.17], [2.94, 5.11, 16.31], [0.0, 5.3, 16.31], [0.0, 2.08, 17.64], [2.94, 0.0, 17.64], [4.41, 5.2, 17.64], [1.47, 5.2, 17.64], [1.34, 7.19, 17.64], [1.61, 3.22, 17.64], [4.55, 7.19, 17.64], [4.28, 3.22, 17.64], [0.0, 5.3, 18.98], [2.94, 5.11, 18.98], [2.94, 3.12, 19.11], [0.0, 7.28, 19.11], [0.0, 0.95, 19.25], [2.94, 1.14, 19.25], [2.94, 6.24, 20.58], [0.0, 4.16, 20.58], [1.47, 1.04, 20.58], [4.41, 1.04, 20.58], [4.28, 3.03, 20.58], [4.55, 7.38, 20.58], [1.61, 3.03, 20.58], [1.34, 7.38, 20.58], [2.94, 1.14, 21.92], [0.0, 0.95, 21.92], [0.0, 7.28, 22.06], [2.94, 3.12, 22.06], [2.94, 5.11, 22.19], [0.0, 5.3, 22.19], [0.0, 2.05, 23.52], [2.94, 16.55, 23.45], [4.41, 5.24, 23.51], [1.48, 5.24, 23.51], [1.31, 7.2, 23.56], [1.57, 3.24, 23.51], [4.58, 7.2, 23.56], [4.3, 3.23, 23.5], [0.0, 5.31, 24.88], [2.94, 5.11, 24.85], [2.93, 3.14, 24.91], [0.02, 7.24, 25.16], [0.03, 0.96, 25.23], [2.89, 1.16, 24.97], [2.98, 6.17, 26.58], [5.85, 3.91, 26.13], [1.58, 0.96, 26.4], [4.29, 0.94, 26.27], [4.29, 2.92, 26.31], [4.53, 7.44, 26.51], [1.62, 3.04, 26.4], [1.41, 7.38, 26.51], [3.01, 1.24, 27.7], [2.97, 3.23, 27.81], [3.54, 4.95, 27.97], [2.95, 13.19, 7.15], [2.95, 11.5, 7.57], [2.94, 9.61, 7.53], [2.94, 14.5, 8.54], [5.88, 12.27, 9.16], [1.6, 9.24, 8.93], [4.28, 9.24, 8.93], [4.34, 11.25, 8.9], [4.46, 15.73, 8.85], [1.55, 11.25, 8.9], [1.43, 15.73, 8.85], [2.94, 9.49, 10.3], [0.0, 9.28, 10.04], [0.0, 15.55, 10.11], [2.94, 11.45, 10.38], [2.94, 13.39, 10.41], [0.0, 13.62, 10.43], [5.88, 10.35, 11.75], [2.94, 8.23, 11.82], [4.4, 13.56, 11.77], [1.49, 13.56, 11.77], [1.31, 15.51, 11.75], [1.58, 11.54, 11.78], [4.57, 15.51, 11.75], [4.31, 11.54, 11.78], [0.0, 13.62, 13.09], [2.94, 13.43, 13.09], [2.94, 11.44, 13.23], [0.0, 15.6, 13.23], [0.0, 9.27, 13.36], [2.94, 9.46, 13.36], [2.94, 14.56, 14.7], [0.0, 12.48, 14.7], [1.47, 9.36, 14.7], [4.41, 9.36, 14.7], [4.28, 11.35, 14.7], [4.55, 15.7, 14.7], [1.61, 11.35, 14.7], [1.34, 15.7, 14.7], [2.94, 9.46, 16.04], [0.0, 9.27, 16.04], [0.0, 15.6, 16.17], [2.94, 11.44, 16.17], [2.94, 13.43, 16.31], [0.0, 13.62, 16.31], [0.0, 10.4, 17.64], [2.94, 8.32, 17.64], [4.41, 13.52, 17.64], [1.47, 13.52, 17.64], [1.34, 15.51, 17.64], [1.61, 11.54, 17.64], [4.55, 15.51, 17.64], [4.28, 11.54, 17.64], [0.0, 13.62, 18.98], [2.94, 13.43, 18.98], [2.94, 11.44, 19.11], [0.0, 15.6, 19.11], [0.0, 9.27, 19.25], [2.94, 9.46, 19.25], [2.94, 14.56, 20.58], [0.0, 12.48, 20.58], [1.47, 9.36, 20.58], [4.41, 9.36, 20.58], [4.28, 11.35, 20.58], [4.55, 15.7, 20.58], [1.61, 11.35, 20.58], [1.34, 15.7, 20.58], [2.94, 9.46, 21.92], [0.0, 9.27, 21.92], [0.0, 15.6, 22.06], [2.94, 11.44, 22.06], [2.94, 13.43, 22.19], [0.0, 13.62, 22.19], [0.0, 10.35, 23.53], [2.95, 8.24, 23.45], [4.42, 13.55, 23.5], [1.47, 13.54, 23.5], [1.31, 15.49, 23.55], [1.58, 11.53, 23.51], [4.58, 15.5, 23.56], [4.31, 11.53, 23.51], [0.01, 13.6, 24.89], [2.94, 13.38, 24.83], [2.94, 11.42, 24.91], [0.04, 15.54, 25.18], [0.04, 9.31, 25.29], [2.94, 9.46, 25.02], [2.99, 14.44, 26.45], [5.87, 12.26, 26.21], [1.62, 9.24, 26.42], [4.32, 9.29, 26.38], [4.27, 11.29, 26.37], [4.5, 15.73, 26.47], [1.59, 11.31, 26.42], [1.48, 15.72, 26.45], [2.99, 9.59, 27.75], [2.92, 11.54, 27.79], [3.14, 13.32, 28.08], [3.01, 0.24, 48.85], [5.35, 1.84, 48.5], [4.58, 15.96, 47.91], [2.12, 1.58, 47.53], [2.84, 7.23, 47.39], [3.09, 3.45, 47.55], [0.85, 5.39, 46.57], [3.78, 13.7, 46.43], [4.44, 7.24, 46.14], [4.68, 3.32, 46.23], [5.31, 9.15, 46.15], [1.5, 15.37, 45.6], [2.82, 11.33, 45.45], [4.98, 0.53, 45.35], [2.03, 8.56, 44.92], [5.84, 14.37, 44.67], [4.44, 10.34, 44.68], [2.42, 16.55, 44.15], [1.84, 5.74, 44.04], [1.5, 1.78, 44.06], [3.8, 3.68, 43.47], [0.83, 11.92, 43.44], [0.19, 5.55, 42.82], [5.75, 1.63, 42.8], [5.16, 7.43, 42.73], [3.12, 13.55, 42.3], [1.79, 9.58, 42.18], [5.54, 15.46, 42.13], [2.6, 6.75, 41.49], [4.73, 12.61, 41.43], [0.17, 8.64, 41.3], [2.22, 14.77, 40.88], [2.82, 3.94, 40.8], [3.13, 0.0, 40.8], [0.84, 1.87, 40.16], [3.78, 10.2, 40.16], [4.42, 3.76, 39.52], [4.74, 16.47, 39.52], [5.34, 5.63, 39.43], [1.49, 11.76, 39.01], [2.82, 7.79, 38.89], [4.96, 13.65, 38.84], [2.02, 4.94, 38.19], [5.77, 10.79, 38.14], [4.43, 6.83, 38.01], [2.39, 12.96, 37.58], [1.8, 2.13, 37.51], [1.48, 14.84, 37.5], [3.78, 0.07, 36.87], [0.83, 8.39, 36.87], [0.19, 1.94, 36.23], [5.75, 14.66, 36.22], [5.16, 3.82, 36.14], [3.12, 9.94, 35.72], [1.79, 5.97, 35.6], [5.54, 11.84, 35.54], [2.6, 3.14, 34.9], [4.73, 9.0, 34.85], [0.17, 5.03, 34.72], [2.22, 11.16, 34.3], [2.82, 0.32, 34.22], [3.23, 12.97, 34.13], [0.88, 14.88, 33.6], [3.71, 6.62, 33.53], [4.53, 0.2, 33.08], [4.84, 12.72, 32.84], [5.39, 2.11, 32.97], [1.32, 8.31, 32.09], [2.83, 4.2, 32.35], [4.77, 9.91, 32.0], [2.1, 1.44, 31.69], [5.6, 7.2, 31.45], [4.47, 3.3, 31.55], [2.33, 9.1, 30.49], [2.11, 15.17, 31.11], [1.55, 11.07, 30.07], [4.07, 13.26, 30.18], [5.22, 6.46, 28.59], [0.58, 15.08, 29.74], [5.63, 10.8, 29.16], [5.41, 0.19, 29.94], [1.29, 3.09, 29.53], [3.06, 15.85, 28.64], [0.06, 1.72, 28.62]], "relaxed_positions_A": [[2.95, 4.87, 7.15], [2.95, 3.18, 7.57], [2.94, 1.29, 7.53], [2.94, 6.18, 8.54], [5.88, 3.94, 9.16], [1.6, 0.92, 8.93], [4.28, 0.91, 8.93], [4.34, 2.92, 8.9], [4.46, 7.41, 8.85], [1.55, 2.93, 8.9], [1.43, 7.41, 8.85], [2.94, 1.16, 10.3], [0.0, 0.96, 10.04], [0.0, 7.22, 10.11], [2.94, 3.12, 10.38], [2.94, 5.07, 10.41], [0.0, 5.3, 10.43], [5.88, 2.03, 11.75], [2.94, 16.55, 11.82], [4.4, 5.24, 11.77], [1.49, 5.24, 11.77], [1.31, 7.18, 11.75], [1.58, 3.22, 11.78], [4.57, 7.18, 11.75], [4.31, 3.22, 11.78], [0.0, 5.3, 13.09], [2.94, 5.11, 13.09], [2.94, 3.12, 13.23], [0.0, 7.28, 13.23], [0.0, 0.95, 13.36], [2.94, 1.14, 13.36], [2.94, 6.24, 14.7], [0.0, 4.16, 14.7], [1.47, 1.04, 14.7], [4.41, 1.04, 14.7], [4.28, 3.03, 14.7], [4.55, 7.38, 14.7], [1.61, 3.03, 14.7], [1.34, 7.38, 14.7], [2.94, 1.14, 16.04], [0.0, 0.95, 16.04], [0.0, 7.28, 16.17], [2.94, 3.12, 16.17], [2.94, 5.11, 16.31], [0.0, 5.3, 16.31], [0.0, 2.08, 17.64], [2.94, 0.0, 17.64], [4.41, 5.2, 17.64], [1.47, 5.2, 17.64], [1.34, 7.19, 17.64], [1.61, 3.22, 17.64], [4.55, 7.19, 17.64], [4.28, 3.22, 17.64], [0.0, 5.3, 18.98], [2.94, 5.11, 18.98], [2.94, 3.12, 19.11], [0.0, 7.28, 19.11], [0.0, 0.95, 19.25], [2.94, 1.14, 19.25], [2.94, 6.24, 20.58], [0.0, 4.16, 20.58], [1.47, 1.04, 20.58], [4.41, 1.04, 20.58], [4.28, 3.03, 20.58], [4.55, 7.38, 20.58], [1.61, 3.03, 20.58], [1.34, 7.38, 20.58], [2.94, 1.14, 21.92], [0.0, 0.95, 21.92], [0.0, 7.28, 22.06], [2.94, 3.12, 22.06], [2.94, 5.11, 22.19], [0.0, 5.3, 22.19], [0.0, 2.05, 23.53], [2.94, 16.56, 23.47], [4.41, 5.23, 23.52], [1.48, 5.23, 23.52], [1.31, 7.19, 23.54], [1.58, 3.23, 23.49], [4.58, 7.19, 23.55], [4.3, 3.23, 23.49], [0.0, 5.3, 24.88], [2.95, 5.11, 24.84], [2.93, 3.13, 24.91], [0.03, 7.24, 25.17], [0.03, 0.95, 25.22], [2.9, 1.15, 24.97], [2.99, 6.18, 26.57], [5.83, 3.94, 26.2], [1.57, 0.96, 26.41], [4.29, 0.94, 26.28], [4.29, 2.91, 26.3], [4.55, 7.44, 26.52], [1.61, 3.04, 26.38], [1.44, 7.38, 26.47], [3.01, 1.22, 27.69], [2.95, 3.22, 27.82], [3.59, 4.93, 27.93], [2.95, 13.19, 7.15], [2.95, 11.5, 7.57], [2.94, 9.61, 7.53], [2.94, 14.5, 8.54], [5.88, 12.27, 9.16], [1.6, 9.24, 8.93], [4.28, 9.24, 8.93], [4.34, 11.25, 8.9], [4.46, 15.73, 8.85], [1.55, 11.25, 8.9], [1.43, 15.73, 8.85], [2.94, 9.49, 10.3], [0.0, 9.28, 10.04], [0.0, 15.55, 10.11], [2.94, 11.45, 10.38], [2.94, 13.39, 10.41], [0.0, 13.62, 10.43], [5.88, 10.35, 11.75], [2.94, 8.23, 11.82], [4.4, 13.56, 11.77], [1.49, 13.56, 11.77], [1.31, 15.51, 11.75], [1.58, 11.54, 11.78], [4.57, 15.51, 11.75], [4.31, 11.54, 11.78], [0.0, 13.62, 13.09], [2.94, 13.43, 13.09], [2.94, 11.44, 13.23], [0.0, 15.6, 13.23], [0.0, 9.27, 13.36], [2.94, 9.46, 13.36], [2.94, 14.56, 14.7], [0.0, 12.48, 14.7], [1.47, 9.36, 14.7], [4.41, 9.36, 14.7], [4.28, 11.35, 14.7], [4.55, 15.7, 14.7], [1.61, 11.35, 14.7], [1.34, 15.7, 14.7], [2.94, 9.46, 16.04], [0.0, 9.27, 16.04], [0.0, 15.6, 16.17], [2.94, 11.44, 16.17], [2.94, 13.43, 16.31], [0.0, 13.62, 16.31], [0.0, 10.4, 17.64], [2.94, 8.32, 17.64], [4.41, 13.52, 17.64], [1.47, 13.52, 17.64], [1.34, 15.51, 17.64], [1.61, 11.54, 17.64], [4.55, 15.51, 17.64], [4.28, 11.54, 17.64], [0.0, 13.62, 18.98], [2.94, 13.43, 18.98], [2.94, 11.44, 19.11], [0.0, 15.6, 19.11], [0.0, 9.27, 19.25], [2.94, 9.46, 19.25], [2.94, 14.56, 20.58], [0.0, 12.48, 20.58], [1.47, 9.36, 20.58], [4.41, 9.36, 20.58], [4.28, 11.35, 20.58], [4.55, 15.7, 20.58], [1.61, 11.35, 20.58], [1.34, 15.7, 20.58], [2.94, 9.46, 21.92], [0.0, 9.27, 21.92], [0.0, 15.6, 22.06], [2.94, 11.44, 22.06], [2.94, 13.43, 22.19], [0.0, 13.62, 22.19], [0.0, 10.36, 23.55], [2.95, 8.24, 23.47], [4.42, 13.54, 23.51], [1.47, 13.54, 23.51], [1.31, 15.48, 23.54], [1.58, 11.53, 23.5], [4.57, 15.49, 23.54], [4.3, 11.53, 23.49], [0.01, 13.59, 24.89], [2.94, 13.38, 24.82], [2.94, 11.42, 24.91], [0.04, 15.54, 25.18], [0.04, 9.3, 25.27], [2.95, 9.45, 25.02], [2.98, 14.43, 26.45], [5.87, 12.26, 26.25], [1.62, 9.24, 26.42], [4.33, 9.29, 26.39], [4.27, 11.31, 26.35], [4.49, 15.73, 26.45], [1.6, 11.32, 26.41], [1.47, 15.72, 26.44], [2.99, 9.59, 27.74], [2.92, 11.54, 27.8], [3.14, 13.31, 28.08], [3.03, 0.28, 48.86], [5.37, 1.87, 48.51], [4.61, 15.99, 47.92], [2.14, 1.62, 47.54], [2.86, 7.26, 47.41], [3.11, 3.49, 47.56], [0.87, 5.42, 46.58], [3.81, 13.74, 46.44], [4.46, 7.27, 46.16], [4.71, 3.35, 46.25], [5.33, 9.18, 46.16], [1.52, 15.41, 45.61], [2.84, 11.37, 45.47], [5.0, 0.56, 45.36], [2.05, 8.59, 44.93], [5.86, 14.4, 44.68], [4.46, 10.37, 44.69], [2.44, 16.59, 44.16], [1.86, 5.78, 44.05], [1.52, 1.81, 44.08], [3.82, 3.72, 43.48], [0.85, 11.96, 43.45], [0.21, 5.59, 42.83], [5.78, 1.66, 42.82], [5.18, 7.46, 42.74], [3.14, 13.59, 42.31], [1.81, 9.62, 42.19], [5.57, 15.49, 42.14], [2.62, 6.78, 41.5], [4.75, 12.65, 41.44], [0.19, 8.68, 41.32], [2.24, 14.8, 40.89], [2.84, 3.97, 40.81], [3.15, 0.04, 40.81], [0.86, 1.91, 40.17], [3.8, 10.24, 40.18], [4.45, 3.79, 39.54], [4.77, 16.5, 39.53], [5.36, 5.67, 39.45], [1.51, 11.79, 39.03], [2.85, 7.83, 38.9], [4.98, 13.69, 38.85], [2.04, 4.97, 38.2], [5.8, 10.83, 38.15], [4.45, 6.87, 38.02], [2.41, 12.99, 37.6], [1.83, 2.16, 37.52], [1.5, 14.87, 37.51], [3.8, 0.1, 36.88], [0.86, 8.42, 36.88], [0.21, 1.98, 36.25], [5.78, 14.7, 36.23], [5.18, 3.85, 36.16], [3.14, 9.97, 35.73], [1.81, 6.0, 35.61], [5.57, 11.88, 35.56], [2.62, 3.17, 34.92], [4.75, 9.03, 34.86], [0.19, 5.07, 34.73], [2.24, 11.19, 34.31], [2.84, 0.36, 34.23], [3.28, 12.99, 34.15], [0.9, 14.92, 33.63], [3.74, 6.61, 33.57], [4.53, 0.22, 33.05], [4.86, 12.73, 32.83], [5.4, 2.12, 32.97], [1.29, 8.35, 32.11], [2.83, 4.21, 32.33], [4.72, 9.92, 32.07], [2.08, 1.49, 31.72], [5.57, 7.24, 31.45], [4.46, 3.27, 31.52], [2.32, 9.11, 30.52], [2.09, 15.16, 31.1], [1.51, 11.05, 30.02], [4.06, 13.24, 30.19], [5.12, 6.47, 28.71], [0.55, 15.09, 29.73], [5.62, 10.71, 29.05], [5.4, 0.21, 29.94], [1.28, 3.14, 29.51], [3.09, 15.85, 28.66], [0.06, 1.73, 28.6]], "largest_force_eV_per_A": 0.06}, "notes_on_the_results": {"warnings": ["ZnGa₂O₄'s bare levels, and so the dipole, are those of its partly filled plane, and may be far from a real surface's. So may the line-up, where the crystals hardly bond.", "Na₂S₅'s bare levels, and so the dipole, are those of its partly filled plane, and may be far from a real surface's. So may the line-up, where the crystals hardly bond.", "The joined cell has rearranged, moving an atom of Na in Na₂S₅ by 2.8 Å, and another search could end elsewhere.", "The crystals have begun to react or mix, and the values include that. These atoms have lost at least half of their shortest bonds to their own crystal, and are bonded to the other: 1 Na of Na₂S₅ (from S to O)."]}, "run_times": ["structure search with the learned potential PET-MAD and D3 (280 atoms): 979 s on 16 vCPUs (AMD EPYC).", "r²SCAN+rVV10 potentials and edges of a bulk crystal in our DFT code, 2 runs (14 to 28 atoms): 4 to 12 s each on 16 vCPUs (AMD EPYC).", "HSE06 band edges of a bulk crystal in our DFT code (14 atoms): 18 s on 16 vCPUs (Intel Xeon).", "HSE06 band edges of a bulk crystal in our DFT code (28 atoms): 9 s on 60 vCPUs (AMD EPYC).", "r²SCAN+rVV10 relaxation of a slab in our DFT code (280 atoms): 1,136 s on 60 vCPUs (Intel Xeon).", "r²SCAN+rVV10 single point of a slab in our DFT code (280 atoms): 319 s on 60 vCPUs (Intel Xeon).", "r²SCAN+rVV10 relaxation of a slab in our DFT code, 2 runs (84 to 196 atoms): 75 to 265 s each on 16 vCPUs (AMD EPYC).", "r²SCAN+rVV10 single point of a slab in our DFT code, 2 runs (84 to 196 atoms): 67 to 133 s each on 16 vCPUs (AMD EPYC)."]}